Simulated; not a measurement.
{"title": "Diffusion of Re through Ti₂AlC, as an interstitial", "series": ["Guests in Ti₂AlC, between the sites", "Re in conducting carbides, between the sites"], "method": "Plane-wave PAW DFT in our DFT code, in a neutral periodic cell of the ideal crystal, of fixed size, at 0 K, with no zero-point energy or spin–orbit coupling. The learned potential PET-OMat-S 1.0 proposed starting structures, and gives none of the values. r²SCAN relaxed them with quicker settings: a 2×2×2 k-mesh, a smearing of 0.2 eV, coarser grids, larger cores for a host's late metals, and plane waves that fade out around 390 eV. r²SCAN's energies are single points at those structures, on a 6×6×5 mesh (interpolated from a coarser one) with that cutoff at 450 eV and a search for lower electronic and magnetic states, and are extrapolated from a smearing of 0.1 eV to none. PBEsol, RPBE and optB86b-vdW gave single points on the coarse mesh, with spin only where r²SCAN has moments and with those structures stretched to each one's own lattice, and take r²SCAN's correction for the mesh.", "search": "The potential found 22 forms and tried 60 paths between them. r²SCAN then made 29 relaxations, screened the saddles that could matter by single points, and made 22 climbing-image elastic bands, from bent starts. No saddle's vibrations were calculated. The search lets the guest push out a host atom that stays near, but adds no other defect to the ideal crystal. This is diffusion through the perfect lattice, while in a real film grain boundaries are often much faster.", "definitions": "The migration barrier is the highest saddle of the lowest path found on which the guest can travel without end, over the defect's lowest form. The highest saddle over the guest's own element is the solution energy plus the barrier. The guest comes from hexagonal close-packed Re. The host's formation energy takes its carbon from diamond. A relaxation volume is by how much the defect would swell the crystal at a fixed shape (which the bulk modulus also assumes), and directions are on the conventional cell's three axes.", "known_errors": "Interstitials' barriers in compounds haven't been checked against measurements. In tests, a final mesh 1.6 times as dense moved 9 barriers by 0.01 eV on average (0.4% of their size, and 0.03 eV at most), and 21 vacancies' formation energies by 0.03 eV on average (1.4% of their size, and 0.13 eV at most). Cells of twice the size moved 14 barriers by 0.09 eV on average (3.0% of their size, and 0.39 eV at most), and 12 vacancies' formation energies by 0.07 eV on average (2.3% of their size, and 0.29 eV at most). VASP in our DFT code's place moved 7 barriers by 0.01 eV on average (0.3% of their size, and 0.02 eV at most), and 4 vacancies' formation energies by 0.01 eV on average (0.3% of their size, and 0.02 eV at most). The search can miss a lower path or form. Of 53 routes that a test searched again, twice as hard and with other potentials, 4 ended with a saddle or a resting form over 0.1 eV lower, and 2 with one that much higher, by up to 23% of the barrier. ", "host": {"name": "Ti₂AlC", "structure": "layered MAX phase", "space_group": "P6_3/mmc (194)", "r²SCAN lattice constants, Å": [3.055, 3.055, 13.717], "r²SCAN bulk modulus, GPa": 147, "supercell": "128 sites, at least 12.22 Å from their images", "formation energy, eV per atom": {"r²SCAN": -0.83, "PBEsol": -0.77, "RPBE": -0.74, "optB86b-vdW": -0.77}, "r²SCAN mean Bader charges, e": {"Ti": 1.45, "Al": -0.82, "C": -2.07}}, "values": {"migration barrier, eV": {"r²SCAN": 0.83, "PBEsol": 0.76, "RPBE": 0.72, "optB86b-vdW": 0.75}, "solution energy, eV": {"r²SCAN": 1.65, "PBEsol": 1.84, "RPBE": 1.74, "optB86b-vdW": 1.68}, "highest saddle over the guest's own element, eV": {"r²SCAN": 2.48, "PBEsol": 2.59, "RPBE": 2.45, "optB86b-vdW": 2.44}, "directions": "That barrier is for travel within the (0 0 1) plane or any equivalent.", "migration barrier in all three dimensions (an upper bound), eV": {"r²SCAN": 7.13, "PBEsol": 6.72, "RPBE": 6.51, "optB86b-vdW": 6.7}, "agreement": "r²SCAN, PBEsol, RPBE and optB86b-vdW put the migration barrier from 0.72 to 0.83 eV, a spread of 13% of r²SCAN's value."}, "rates": {"about": "Each is log₁₀ of a rate in s⁻¹, as ν exp(−E/kT) with that functional's energy. ν is 4.3 THz, the frequency in a sine-shaped well of the limiting hop's r²SCAN height, length and mass. That leaves out the entropy and the number of equivalent hops, which can add two or more decades, and an error of 0.1 eV is 0.75 decades at 400 °C.", "one interstitial's passages over the highest saddle": {"100 °C": {"r²SCAN": 1.4, "PBEsol": 2.4, "RPBE": 3.0, "optB86b-vdW": 2.5}, "400 °C": {"r²SCAN": 6.4, "PBEsol": 7.0, "RPBE": 7.3, "optB86b-vdW": 7.0}, "800 °C": {"r²SCAN": 8.7, "PBEsol": 9.1, "RPBE": 9.3, "optB86b-vdW": 9.1}}}, "the lowest form, in r²SCAN": {"form": "The guest lies off the sites, 1.01 Å from the nearest. Empty or shared sites: Al (1.0 Å from the guest), Al (3.4 Å from the guest). An atom of Al lies off the sites, 2.4 Å from the guest. An atom of Al (4.1 Å from the guest) lies off the sites, 2.47 Å from an atom of Al.", "guest's nearest atoms' distances, Å": {"Al": [2.4, 2.47, 2.59, 2.83], "Ti": [2.63, 2.63, 2.8, 2.8]}, "guest's moment, μB": 0.0, "relaxation volume, Å³": 10.0, "atoms around the guest (x y z from it, Å)": "Al 1.60 -1.78 0.00; Al -1.53 1.94 0.00; Al 1.85 1.81 0.00; Ti -1.32 -0.10 2.28; Ti -1.32 -0.10 -2.28; Ti 1.71 -0.09 2.21; Ti 1.71 -0.09 -2.21; Al -2.66 -0.95 0.00; Ti 0.20 2.51 -2.26; Ti 0.20 2.51 2.26"}, "the highest saddle, in r²SCAN": {"on a hop in which": "an atom of Al moves 2.8 Å", "that atom's nearest atoms' distances, Å": {"Re": [2.38], "Al": [2.52, 2.76, 2.89], "Ti": [2.61, 2.72, 2.83, 2.96]}, "guest's nearest atoms' distances, Å": {"Al": [2.38, 2.39, 2.43], "Ti": [2.54, 2.56, 2.64, 3.08]}, "guest's Bader charge, e": -3.58, "guest's Bader volume, Å³": 33.5, "guest's moment, μB": 0.0, "relaxation volume, Å³": 13.3, "atoms around the guest (x y z from it, Å)": "Al 0.61 -2.25 -0.47; Al -1.98 1.24 -0.48; Al 1.89 1.45 -0.47; Ti -1.50 -0.73 1.91; Ti 1.58 -0.73 1.88; Ti 0.04 1.90 1.84; Ti -1.46 -0.71 -2.62; C 0.05 0.15 3.11; Ti 1.59 -0.69 -2.62; Ti 0.04 1.92 -2.63; Al -2.94 -1.61 -0.36"}, "path": {"about": "Energies here are r²SCAN's with the quicker settings, over form A, which is the lowest with the final ones. These hops can be repeated without end, and each round advances the guest by 2.65 Å along [1 2 0] on average.", "forms": {"A": {"energy, eV": 0.0, "form": "The guest lies off the sites, 1.01 Å from the nearest. Empty or shared sites: Al (1.0 Å from the guest), Al (3.4 Å from the guest). An atom of Al lies off the sites, 2.4 Å from the guest. An atom of Al (4.1 Å from the guest) lies off the sites, 2.47 Å from an atom of Al."}}, "hops": [{"from": "A", "to": "A", "in which": "the guest moves 1.52 Å", "top, eV": 0.56}, {"from": "A", "to": "A", "in which": "an atom of Al moves 2.8 Å", "top, eV": 0.82}, {"from": "A", "to": "A", "in which": "an atom of Al moves 1.34 Å, an atom of Al moves 1.34 Å and the guest moves 1.13 Å", "top, eV": 0.31}]}, "run_times": ["r²SCAN relaxation of the perfect supercell, in our DFT code (128 atoms): 74 s on 16 vCPUs (AMD EPYC).", "r²SCAN single points at the full cutoff, on the fine mesh with a search for lower electronic states, and on the coarse mesh, in our DFT code (128 atoms): 404 s on 32 vCPUs (AMD EPYC).", "single points in PBEsol, RPBE, optB86b-vdW, in our DFT code (128 atoms): 131 s on 8 vCPUs (AMD EPYC).", "relaxations of a reference crystal or molecule in each functional, in our DFT code, 10 runs (1 to 8 atoms): 5 to 40 s each on 8 vCPUs (AMD EPYC).", "a search for forms and paths with the learned potential PET-OMat-S 1.0, which only proposes structures, 2 runs (129 atoms): 1,353 to 1,557 s each on 8 vCPUs (AMD EPYC).", "a stretch of the search for the lowest path, which is many r²SCAN relaxations and elastic bands, in our DFT code (129 atoms): 2,671 s on one H100.", "r²SCAN single points at the full cutoff, on the fine mesh with a search for lower electronic states, and on the coarse mesh, in our DFT code, 5 runs (129 atoms): 27 to 58 s each on one H100.", "single points in PBEsol, RPBE, optB86b-vdW, in our DFT code (129 atoms): 46 s on one H100."]}